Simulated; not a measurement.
{"title": "Ordered monolayers of R–PO(OH)₂ (R = octyl) on bare Al(111)", "method": "Plane-wave PAW DFT in VASP 6.6.1, at 0 K with no vibrations. rev-vdW-DF2 relaxed the structures, and r²SCAN+rVV10, optB88-vdW and BEEF-vdW are single points on those. The three vdW-DFs use VASP's recommended PAW datasets at 500 eV, and r²SCAN+rVV10 harder ones at 600 eV. The single points have real-space projectors, a dipole correction and on a metal a finer mesh of k-points than the relaxations. Smearing is Gaussian, of 0.15 eV on a metal and otherwise 0.03, and energies are extrapolated to none. At each density, rigid molecules with extended chains were packed from random starts, the learned potential PET-MAD-S with D3 relaxed and varied the best of those, and DFT relaxed the lowest few. The free molecule is the lowest of up to four conformers, with its chain extended. A second search on the potential began from the lowest arrangements of the heads and their protons that it had found with ethyl tails.", "known_errors": "This kind of calculation missed our marks against measured monolayers, each of which was compared at its measured density, or else at the one with the lowest energy per molecule. For 33 layers the change of work function was off by 0.5 to 0.6 eV (69 to 87%, by the functional), mostly too negative, which is about as poor as guessing one value. Only 8 of those were measured from a clean face, and there rev-vdW-DF2 was off by 0.4 eV (56%). The tilts of 22 were off by 23° (109%), mostly too large. The thicknesses of 13 were off by 18%, and the densities of 18 by 19%, both mostly too small. The energies are unchecked. A second, harder search of 55 random layers found a packing over 0.1 eV lower for 3 of them, by up to 0.3 eV (16%). It moved their changes of work function, which depend strongly on the packing, by about 0.14 eV (12%) on average, and by up to 1.6 eV. Finer k-points moved 16 layers' energies by at most 0.02 eV (0.3% on average). The layer is a perfect crystal with at most three molecules in its cell, on a flat face. So small a cell can space the heads unevenly, which overstates a layer's crowding. A real layer has disordered chains, domains and pinholes, and may rebuild the face, as thiolates do on Cu, Ag and Au by binding adatoms. The search started from the stated form of the head, with acidic protons free to move, so another form may be lower. No barrier to forming the layer, or to its falling apart, was calculated. The energies leave out the entropy that a gas loses on binding, and any solvent, so they don't by themselves say which density forms. ", "face": {"name": "bare Al(111)", "made": "The slab was cut from the bulk crystal, with 4 atomic layers. The lowest 2 are held at the bulk's places. It keeps the lattice constants of r²SCAN+rVV10, and was relaxed again in each layer's own cell.", "known_error": "This slab is thin: in single points with six more planes, three layers bound 0.05 to 0.14 eV (3 to 4%) more weakly, and their changes of work function were up to 0.1 eV (8%) more negative."}, "molecule": {"formula": "C₈H₁₉O₃P", "smiles": "OP(=O)(O)CCCCCCCC", "R": "octyl"}, "equation": "R–PO(OH)₂ → RPO₃H* + ½ H₂", "notation": "* marks what is on the face, and a negative energy is downhill from the clean face and the gas. A tilt is from the face's normal, and the thickness runs from the clean face's highest atom to each molecule's highest, both other than H, and is averaged over the cell's molecules. The change of work function is that of the vacuum level over the face, against that under the slab.", "layers": [{"molecules_per_nm²": 4.84, "area_per_molecule_Å²": 20.7, "molecules_in_the_cell": 1, "k_points": "10×10", "energy_of_the_equation_per_molecule_eV": {"rev-vdW-DF2": -3.02, "r²SCAN+rVV10": -3.08, "optB88-vdW": -3.46, "BEEF-vdW": -2.5}, "energy_per_area_in_rev-vdW-DF2_eV_per_nm²": -14.6, "change_of_work_function_eV": {"rev-vdW-DF2": -2.09, "r²SCAN+rVV10": -2.22, "optB88-vdW": -2.04, "BEEF-vdW": -2.02}, "work_function_of_the_clean_slab_eV": {"rev-vdW-DF2": 4.32, "r²SCAN+rVV10": 4.21, "optB88-vdW": 4.26, "BEEF-vdW": 4.32}, "tilt_of_each_tail_degrees": [36], "thickness_Å": 11.5, "gauche_bonds_within_the_cell's_tails": 0, "each_molecule's_bonds_to_the_face_Å": ["O–Al 1.92, O–Al 2.00"], "packings_relaxed_with_the_potential": 230, "DFT's_other_packings_above_it_eV_per_molecule": [0.01, 0.05]}, {"molecules_per_nm²": 4.15, "area_per_molecule_Å²": 24.1, "molecules_in_the_cell": 2, "k_points": "4×9", "energy_of_the_equation_per_molecule_eV": {"rev-vdW-DF2": -3.06, "r²SCAN+rVV10": -3.06, "optB88-vdW": -3.5, "BEEF-vdW": -2.68}, "energy_per_area_in_rev-vdW-DF2_eV_per_nm²": -12.7, "change_of_work_function_eV": {"rev-vdW-DF2": -1.79, "r²SCAN+rVV10": -1.9, "optB88-vdW": -1.76, "BEEF-vdW": -1.72}, "work_function_of_the_clean_slab_eV": {"rev-vdW-DF2": 4.23, "r²SCAN+rVV10": 4.15, "optB88-vdW": 4.21, "BEEF-vdW": 4.27}, "tilt_of_each_tail_degrees": [48, 35], "thickness_Å": 10.9, "gauche_bonds_within_the_cell's_tails": 0, "each_molecule's_bonds_to_the_face_Å": ["O–Al 1.93, O–Al 1.99", "O–Al 1.91, O–Al 1.97"], "packings_relaxed_with_the_potential": 239, "DFT's_other_packings_above_it_eV_per_molecule": [0.08, 0.1]}, {"molecules_per_nm²": 3.63, "area_per_molecule_Å²": 27.6, "molecules_in_the_cell": 1, "k_points": "7×8", "energy_of_the_equation_per_molecule_eV": {"rev-vdW-DF2": -3.1, "r²SCAN+rVV10": -3.1, "optB88-vdW": -3.53, "BEEF-vdW": -2.71}, "energy_per_area_in_rev-vdW-DF2_eV_per_nm²": -11.2, "change_of_work_function_eV": {"rev-vdW-DF2": -1.71, "r²SCAN+rVV10": -1.81, "optB88-vdW": -1.68, "BEEF-vdW": -1.64}, "work_function_of_the_clean_slab_eV": {"rev-vdW-DF2": 4.3, "r²SCAN+rVV10": 4.17, "optB88-vdW": 4.23, "BEEF-vdW": 4.29}, "tilt_of_each_tail_degrees": [53], "thickness_Å": 9.5, "gauche_bonds_within_the_cell's_tails": 0, "each_molecule's_bonds_to_the_face_Å": ["O–Al 1.92, O–Al 1.98"], "packings_relaxed_with_the_potential": 239, "DFT's_other_packings_above_it_eV_per_molecule": [0.02, 0.06]}], "between_the_densities": {"molecules_per_nm²_with_the_lowest_energy_per_molecule": {"rev-vdW-DF2": 3.63, "r²SCAN+rVV10": 3.63, "optB88-vdW": 3.63, "BEEF-vdW": 3.63}, "one_density_is_within_0.05_eV_of_the_lowest_in_every_method": true, "energy_of_each_added_molecule_eV": {"from 3.63 to 4.15 per nm²": {"rev-vdW-DF2": -2.8, "r²SCAN+rVV10": -2.8, "optB88-vdW": -3.2, "BEEF-vdW": -2.5}, "from 4.15 to 4.84 per nm²": {"rev-vdW-DF2": -2.8, "r²SCAN+rVV10": -3.2, "optB88-vdW": -3.2, "BEEF-vdW": -1.4}}, "note": "An added molecule's energy is a small difference between two layers, which magnifies their errors several times."}, "structure_of_one_layer": {"molecules_per_nm²": 4.84, "cell_Å": [[-4.23, -2.442, 0.0], [0.0, -4.885, 0.0], [0.0, 0.0, 42.0]], "atoms_Å": ["Al -2.82 -3.26 1.00 held", "Al -1.41 -4.07 3.30 held", "Al 0.04 0.02 5.71", "Al -2.84 -3.26 8.28", "Al -1.41 -0.81 1.00 held", "Al 0.00 -1.63 3.30 held", "Al -2.85 -4.86 5.71", "Al -1.41 -0.82 7.89", "Al 0.00 -3.26 1.00 held", "Al -2.82 -1.63 3.30 held", "Al -1.41 -2.48 5.73", "Al 0.02 -3.25 8.26", "O -0.16 -3.16 10.17", "P -1.36 -3.72 10.94", "O -2.71 -3.39 10.28", "O -1.15 -5.30 11.08", "C -1.36 -3.12 12.63", "C -0.04 -3.45 13.35", "C 0.07 -2.79 14.73", "C 1.36 -3.16 15.46", "C 1.49 -2.52 16.84", "C 2.78 -2.89 17.57", "C 2.90 -2.26 18.95", "C 4.18 -2.67 19.68", "H -0.23 -5.59 10.81", "H -2.22 -3.57 13.15", "H -1.53 -2.03 12.59", "H 0.81 -3.13 12.72", "H 0.05 -4.54 13.46", "H -0.80 -3.08 15.35", "H 0.00 -1.69 14.62", "H 2.23 -2.88 14.83", "H 1.42 -4.26 15.56", "H 1.44 -1.41 16.74", "H 0.62 -2.80 17.46", "H 2.83 -3.99 17.66", "H 3.65 -2.60 16.95", "H 2.02 -2.54 19.56", "H 2.87 -1.16 18.86", "H 4.25 -2.19 20.67", "H 5.07 -2.38 19.10", "H 4.22 -3.76 19.84"]}, "run_times": ["rev-vdW-DF2 relaxation of a molecule in VASP, with the learned potential PET-MAD-S choosing the steps, 4 runs (31 atoms): 406 to 775 s each on 32 vCPUs (AMD EPYC).", "single points of a molecule in VASP, in rev-vdW-DF2, optB88-vdW, BEEF-vdW (31 atoms): 419 s on 32 vCPUs (AMD EPYC).", "single points of a molecule in VASP, in r²SCAN+rVV10 (31 atoms): 472 s on 32 vCPUs (AMD EPYC).", "rev-vdW-DF2 relaxation of a molecule in VASP, with the learned potential PET-MAD-S choosing the steps (2 atoms): 160 s on 8 vCPUs (AMD EPYC).", "single points of a molecule in VASP, in rev-vdW-DF2, optB88-vdW, BEEF-vdW (2 atoms): 206 s on 8 vCPUs (AMD EPYC).", "single points of a molecule in VASP, in r²SCAN+rVV10 (2 atoms): 183 s on 8 vCPUs (AMD EPYC).", "search over packings with the learned potential PET-MAD-S and D3, 12 runs (24 to 46 atoms): 143 to 436 s each on 16 vCPUs (AMD EPYC, Intel Xeon).", "rev-vdW-DF2 relaxation in VASP, with the learned potential PET-MAD-S choosing the steps, 13 runs (12 to 46 atoms): 339 to 1,706 s each on 16 vCPUs (AMD EPYC, Intel Xeon).", "single points in VASP, in rev-vdW-DF2, optB88-vdW, BEEF-vdW, 7 runs (12 to 46 atoms): 534 to 1,828 s each on 16 vCPUs (AMD EPYC).", "single points in VASP, in r²SCAN+rVV10, 6 runs (12 to 88 atoms): 419 to 2,342 s each on 32 vCPUs (AMD EPYC, Intel Xeon).", "single points in VASP, in rev-vdW-DF2, with spin, 2 runs (42 to 46 atoms): 475 to 595 s each on 16 vCPUs (AMD EPYC).", "search over packings with the learned potential PET-MAD-S and D3, 6 runs (52 to 88 atoms): 304 to 841 s each on 32 vCPUs (AMD EPYC, Intel Xeon).", "rev-vdW-DF2 relaxation in VASP, with the learned potential PET-MAD-S choosing the steps, 3 runs (88 atoms): 1,525 to 4,854 s each on 32 vCPUs (AMD EPYC, Intel Xeon).", "single points in VASP, in rev-vdW-DF2, optB88-vdW, BEEF-vdW (88 atoms): 2,209 s on 32 vCPUs (AMD EPYC).", "single points in VASP, in rev-vdW-DF2, with spin (88 atoms): 789 s on 32 vCPUs (AMD EPYC)."]}